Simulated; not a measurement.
{"formula": "Ra2ScOsO6", "space_group": "Fm-3m", "property": "orbital make-up of the electronic states", "method": {"name": "r²SCAN, with Löwdin's projections of the states", "program": "our DFT code", "known_error": "In our tests on 61 crystals, our DFT code and VASP agreed within 0.05 eV on a centre and 1 point on a share nine times in ten, but another choice of orbitals often changes a share by 10 to 60% of itself, and typically moves a centre by 0.1 eV, or by 0.3 for an early metal's d and 0.7 for a metal's p."}, "notes": ["Our DFT code projects the states on free atoms' orbitals, made orthogonal by Löwdin's method, and our own script averages over energy, so counts and shares are approximate.", "A shell's centre is the mean energy of the middle 80% of its filled states, over all its element's atoms, and its marks are the means around their 10% and 90% points. Its count includes its share of the bonds, so a formally empty shell has one too.", "What a shell has below the lowest energy that is counted, as in the 2s bands of N, O and F, is left out, so its count can be short.", "Energies are from the valence-band top, and states are counted down to −12 eV. A shell may have gaps between its marks, so its centre is a mean and needn't be a level. Weight in a distant band can pull a mark far out, and the centre too.", "The shares of the highest filled and the lowest empty state are means over any states that are degenerate with them. Those within 0.3 eV can differ, since a flatter band nearby can outweigh that state.", "The rest of the states lies in shells that aren't named, such as most elements' outer s, or in no orbital, as between the atoms. Most metals' empty p shells aren't projected on, so their neighbours' counts and shares take in part of that weight.", "The empty d shell of Ra is projected on for the shares, and not for the counts.", "The d shells of Ra and Sc are wide enough to take in part of the neighbours' states, so their weight in the filled states can be too high.", "These states are calculated without spin–orbit coupling, which would split Os 5d.", "The remaining notes are on the crystal's structure and ground state.", "Nearly all the compounds of Ra from which the hull is built are copies of like elements' compounds, so a missing competing phase is likelier than usual.", "The magnetic orders were compared without spin–orbit coupling, which is strong on Os, and can change which is lowest.", "r²SCAN can choose the wrong magnetic order, or give one to a crystal that really has none."], "caution": "The crystal's structure or ground state is in some doubt; see the notes after the results.", "structure": {"cell": {"a": 8.257}, "sites": [["Ra", "8c", 0.25, 0.25, 0.25], ["Sc", "4a", 0, 0, 0], ["Os", "4b", 0.5, 0.5, 0.5], ["O", "24e", 0.2592, 0, 0]], "relaxed_in": "r²SCAN", "starting_structure": "a guess, made by putting other elements into another crystal's structure, with its cell estimated from like compounds, by learned potentials and a fit to DFT's volumes"}, "values": {"filled_shells": {"Sc 3d": {"electrons_per_atom": 1.3, "centre_eV": -3.94, "lower_mark_eV": -7.2, "upper_mark_eV": -1.5}, "Os 5d": {"electrons_per_atom": 5.3, "centre_eV": -4.42, "lower_mark_eV": -6.5, "upper_mark_eV": -0.4}, "O 2p": {"electrons_per_atom": 5.1, "centre_eV": -3.43, "lower_mark_eV": -6.2, "upper_mark_eV": -1.7}}, "shares_within_0.3_eV_of_the_valence_band_top_percent": {"O 2p": 49, "Os 5d": 44, "Ra 6d": 3, "Sc 3d": 1, "the rest": 3}, "shares_within_0.3_eV_of_the_conduction_band_bottom_percent": {"Os 5d": 59, "O 2p": 18, "Sc 3d": 17, "Ra 6d": 4, "the rest": 2}, "shares_of_the_highest_filled_state_percent": {"O 2p": 52, "Os 5d": 45, "Ra 6d": 2, "the rest": 1}, "shares_of_the_lowest_empty_state_percent": {"Os 5d": 60, "Sc 3d": 20, "O 2p": 13, "Ra 6d": 4, "the rest": 2}}, "ground_state": {"method": "r²SCAN", "program": "our DFT code", "energy_above_hull_meV_per_atom": 0, "magnetic_order": "antiferromagnetic"}, "notes_on_the_results": {"notes": ["The remaining notes are on the crystal's structure and ground state.", "Without a U, the gap in r²SCAN of a compound with moments on an open d shell can be several times too narrow."]}, "run_times": {"this_property": ["Our DFT code, r²SCAN single point with density of states, 2 runs (20 atoms, 100 k-points, 700-point k-mesh for the density of states, spin-polarised): 44 to 48 s each on 16 vCPUs (Intel Xeon).", "Of these, the runs added for the analysis of the shells (methods run: r²SCAN) used 13 vCPU-minutes.", "Of these, the runs added for the analysis of the band edges (methods run: r²SCAN) used 12 vCPU-minutes.", "A calculation may also rest on runs that weren't added for it."]}}